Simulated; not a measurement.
{"formula": "SiAsSe", "space_group": "Pnna", "property": "dielectric response", "method": {"name": "r²SCAN perturbation theory for the field, and r²SCAN+rVV10 finite displacements for the vibrations, at 0 K", "program": "dft", "known_error": "In our tests against measurements, in r²SCAN, electronic permittivities of main-group and closed-shell compounds were typically 4% too high (65 crystals), and static ones under 20 were 4% off (85, mostly measured at room temperature)."}, "notes": ["The indices and the reflectance, at normal incidence, hold well below the gap and above the vibrations, and the polarisability is by Clausius and Mossotti's relation. A single permittivity is a mean over directions, and the single index and the reflectance follow from the mean electronic permittivity. The principal indices are listed lowest first, and the birefringence is their spread.", "Tensors have x along a and y in the plane of a and b, and a Born tensor is that of the atom at its site's listed position, with a row for each direction of the field. An element's sites are numbered in the structure's order.", "The listed frequencies are harmonic, at Γ and transverse, with each degenerate set given once. Stability away from Γ wasn't calculated.", "The remaining notes are on the crystal's structure and ground state.", "The gap in r²SCAN+rVV10 is typically 20 to 30% too narrow, by our tests."], "structure": {"cell": {"a": 4.948, "b": 9.898, "c": 12.035}, "sites": [["Si", "4c", 0.25, 0, 0.2348], ["Si", "4d", 0.702, 0.25, 0.25], ["As", "8e", 0.0729, 0.5889, 0.8642], ["Se", "8e", 0.0638, 0.6531, 0.3846]], "relaxed_in": "r²SCAN+rVV10", "starting_structure": "a guess, made by putting other elements into another crystal's structure, and relaxing or resizing it with learned potentials"}, "values": {"static_permittivity": 9.36, "electronic_permittivity": 7.55, "ionic_permittivity": 1.81, "refractive_index": 2.75, "principal_refractive_indices": [2.427, 2.875, 2.915], "birefringence": 0.488, "reflectance_below_the_gap": 0.218, "electronic_polarisability_Å3_per_formula_unit": 12.1, "static_permittivity_tensor": [[10.6, 0, 0], [0, 11.5, 0], [0, 0, 6.02]], "electronic_permittivity_tensor": [[8.27, 0, 0], [0, 8.5, 0], [0, 0, 5.89]], "born_charges_e": [{"site": "Si1", "mean": 1.95, "tensor": [[2.86, -0.09, 0], [0.72, 2.28, 0], [0, 0, 0.72]]}, {"site": "Si2", "mean": 1.81, "tensor": [[1.97, 0, 0], [0, 2.71, 0.02], [0, 0.15, 0.76]]}, {"site": "As", "mean": -0.45, "tensor": [[-0.7, -0.62, -0.12], [-0.41, -0.67, 0.09], [-0.19, 0.13, 0.02]]}, {"site": "Se", "mean": -1.43, "tensor": [[-1.72, 0.31, -0.09], [0.38, -1.82, -0.26], [-0.08, -0.09, -0.76]]}], "infrared_active_frequencies_cm-1": [49, 74, 79, 94, 105, 118, 119, 138, 152, 158, 162, 171, 198, 200, 227, 345, 348, 363, 366, 385, 400, 401, 431, 448, 492], "permittivity_that_each_adds": [0.38, 0.0, 0.09, 0.23, 0.03, 0.0, 0.0, 0.1, 0.03, 0.01, 0.0, 0.0, 0.01, 0.01, 0.0, 0.1, 0.32, 0.32, 0.11, 0.0, 0.0, 0.0, 0.01, 0.03, 0.02], "other_optical_frequencies_cm-1": [28, 34, 47, 51, 64, 65, 72, 89, 91, 96, 98, 108, 118, 120, 136, 143, 145, 152, 164, 165, 167, 198, 199, 204, 207, 224, 224, 227, 232, 232, 345, 349, 363, 368, 386, 388, 393, 400, 400, 425, 426, 429, 443, 495], "highest_polar_longitudinal_frequency_cm-1": 495}, "ground_state": {"method": "r²SCAN+rVV10", "program": "dft", "energy_above_hull_meV_per_atom": 0, "magnetic_order": "none"}, "notes_on_the_results": {"notes": ["Light that passes straight through the layers has indices of 2.875 and 2.915, which differ by 0.040.", "For a field straight across the layers the static permittivity is 6.02. Of the 1.81 that the ions add to the mean permittivity, 0.38 comes from the vibration at 49 cm⁻¹ (kinetic energy 58% Se and 36% As), 0.32 from that at 363 cm⁻¹ (82% Si and 15% Se) and 0.32 from that at 348 cm⁻¹ (79% Si and 20% As). The polar vibrations' mean frequency, weighted by what each adds and taken over inverse squares, is 92 cm⁻¹.", "The lowest optical vibration's kinetic energy is 54% Se, 31% As and 15% Si, and the highest one's 84% Si and 11% Se.", "The structure's symmetry forbids piezoelectricity."]}, "run_times": {"this_property": ["r²SCAN+rVV10 finite-difference Γ-point phonons with their ground state (24 atoms, 36 k-points): 3.6 min on 16 vCPUs (AMD EPYC).", "r²SCAN DFPT permittivity and Born charges with their ground state (24 atoms, 36 k-points, further k-points of its own for the field's response): 1.8 min on 16 vCPUs (AMD EPYC).", "Together these used 87 vCPU-minutes."]}}